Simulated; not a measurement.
{"formula": "BaAu2Al", "space_group": "Pnma", "property": "plasma frequency and Fermi velocity", "method": {"name": "r²SCAN", "program": "The DFT code and BoltzTraP2 26.3.1", "known_error": "In our tests on 28 metals, its plasma frequencies missed the measured ones by 13% in the median and were mostly too high, most of all in the magnets Fe and FeSn, at 1.7 and 2.6 times the measured."}, "notes": ["BoltzTraP2 interpolated the bands from 1617 irreducible k-points. The sums over the Fermi surface are at 300 K, without spin–orbit coupling. The plasma frequency is Drude's, unscreened. All electrons are taken to have one mean free path λ, which isn't calculated. Correlations that make electrons heavier are left out."], "structure": {"cell": {"a": 7.766, "b": 4.652, "c": 11.054}, "sites": [["Ba", "4c", 0.1462, 0.25, 0.129], ["Au", "4c", 0.1592, 0.25, 0.7992], ["Au", "4c", 0.1829, 0.25, 0.4266], ["Al", "4c", 0.4714, 0.25, 0.894]], "relaxed_in": "r²SCAN", "starting_structure": "a guess, made by putting other elements into another crystal's structure, and relaxing or resizing it with learned potentials"}, "values": {"plasma_frequency_eV": 3.15, "rms_fermi_velocity_1e5_m_per_s": 4.68, "resistivity_times_mean_free_path_1e-16_ohm_m2": 25.2, "lowest_plasma_frequency_eV": 2.51, "highest_plasma_frequency_eV": 3.68, "resistivity_times_mean_free_path_along_best_axis_1e-16_ohm_m2": 17.7, "resistivity_times_mean_free_path_along_worst_axis_1e-16_ohm_m2": 39.6}, "ground_state": {"method": "r²SCAN", "program": "dft", "energy_above_hull_meV_per_atom": 2, "magnetic_order": "none"}, "notes_on_the_results": {"notes": ["The plasma frequency is 3.68 eV along b, 3.16 along a and 2.51 along c, with a root mean square of 3.15. On their own k-mesh, these sums have 0.43 states per eV and atom at the Fermi level.", "The resistivity times λ is 17.7 × 10⁻¹⁶ Ω m² along b, 27.0 along a and 39.6 along c, with a harmonic mean of 25.2."]}, "run_times": {"this_property": ["r²SCAN single point with band energies, 10 runs (16 atoms, 120 k-points): from 13 s (bands at 40 k-points) to 65 s (bands at 808 k-points) on 16 vCPUs (AMD EPYC), summing to 6.4 min.", "BoltzTraP2, band interpolation and Boltzmann transport, 5 runs (16 atoms, 8 bands): from 3 s (40 irreducible k-points) to 16 s (1,617 irreducible k-points) on 4 vCPUs (AMD EPYC), summing to 30 s.", "Together these used 1.7 vCPU-hours."]}}